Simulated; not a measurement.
{"material": "Pm-3n Nb₃Sn(100) on Fm-3m YN(100)", "family": "metals on semiconductors and insulators", "design": {"substrate": "YN", "film": "Nb3Sn", "fit": 1}, "method": "One abrupt interface between two stoichiometric slabs in vacuum, at 0 K, with the film strained to the substrate. Indices are on the axes of each space group's standard setting. Each crystal was relaxed beforehand in r²SCAN+rVV10 in VASP. The learned potential PET-MAD ranked its faces and endings, and with D3 chose the arrangement, and but for magnetic metals and some other magnets set the film's thinning and inner displacements and each slab's far face, which DFT holds as they are. r²SCAN+rVV10 in our DFT code (PAW, 480 eV, dipole correction) relaxed up to 6 Å on each side of the interface, and the same atoms of each slab alone, for up to three pairs of endings. The values are those of the pair with the highest work of separation less the cost of its two cuts, which is the potential's less what the bare slabs gain in DFT. Band edges are those of the unstrained bulk crystals in HSE06, plus any spin–orbit shift from r²SCAN in VASP, lined up by the atoms' potentials in each slab's middle, and followed to the interface along any field there.", "check_against_measurements": {"summary": "The barriers were compared with published measurements on 249 pairs, whatever face was measured and with a pair's two barriers related by its measured gap, and were 0.45 eV off for electrons and 0.53 for holes (root mean square), with the largest misses on wide gaps. Their differences between two substrates under one metal beat predicting none, though for electrons only narrowly without the gaps of over 5 eV, but those between two metals on one substrate didn't: they were 0.44 eV off against 0.38, though 70% of those measured at 0.2 eV or more had the right sign. The works were compared with those of 62 pairs, mostly from liquid drops on ceramics or glass and then raised by 28% (the median by which the solid metals' calculated surface energies exceed their liquids' measured surface tensions), and were 0.76 J/m² too high on average, most of all on nitrides, SiC and diamond, and their differences were worse than predicting none (1.04 against 0.54 J/m²). The dipole is unchecked. Where two metals' barriers were calculated to differ by 0.65 eV or more, the measured difference was typically a third of that, so a ranking of metals is the calculation's, and may not hold in real contacts. The 25 electron barriers that were calculated at 0.6 eV or less, with 1.5 eV or more for holes, were 0.5 eV too low on average. About a fifth of the library was added after this comparison: most of its magnets, ordered alloys and semimetals, every crystal of over 24 atoms, and those with Pr, Nd or a noble gas. Eleven electron barriers with those metals, seven of them Cr's, were then 0.77 eV off, or 0.43 without Cr on BN, which was 2.2 eV too low. Three more were stopped unfinished.", "properties": {"electron barrier": {"bar": "missed, with an error in a change of substrate of 0.63 eV, against a bar of 0.40 and 1.31 for predicting no change", "least_change_taken_as_resolved": "0.65 eV"}, "hole barrier": {"bar": "missed, with an error in a change of substrate of 0.80 eV, against a bar of 0.40 and 1.71 for predicting no change", "least_change_taken_as_resolved": "0.8 eV"}}, "failed": {"a barrier's change between two metals on one substrate": "an error of 0.44 eV, against a bar of 0.40 and 0.38 for predicting no change", "work of separation": "an error in a change of 1.04 J/m², against a bar of 0.45 and 0.54 for predicting no change"}}, "known_limit": "Against measurements of liquid metals on crystals with a gap, this method's works of separation did worse than predicting no change. They are those of ideal, clean faces, and can be many times the measured ones, above all on diamond, SiC and nitrides. Our DFT code often warns that a k-mesh, which is shifted off Γ, lacks the crystal's symmetry. For 107 bulk crystals with that warning, the HSE06 gaps were within 0.1 eV of VASP's. Its effect on the slabs is untested.", "warnings": ["Nothing tests how far the two crystals would react in time, or whether this interface could be grown. Other faces, endings or oxygen contents can give very different values."], "caution": "Some of these results are doubtful; see the notes after them.", "substrate": {"formula": "YN", "space_group": "Fm-3m", "lattice_lengths_A": [4.887, 4.887, 4.887], "face": "(100)", "cells_in_the_ending": 1, "outer_planes_before_relaxing": "YN, YN at 2.4 Å", "on_the_relaxed_bare_face": "each element's outermost atom lies at a depth of 0.0 Å for Y and 0.0 Å for N", "hse06_gap_eV": 1.06, "r2scan_rvv10_gap_without_spin_orbit_coupling_eV": 0.55, "spin_orbit_coupling_included": true, "bare_ionisation_energy_eV": 3.99, "bare_electron_affinity_eV": 2.92}, "film": {"formula": "Nb3Sn", "space_group": "Pm-3n", "lattice_lengths_A": [5.291, 5.291, 5.291], "face": "(100)", "cells_in_the_ending": 1, "outer_planes_before_relaxing": "Nb, Nb₂Sn at 1.3 Å, Nb at 2.6 Å", "on_the_relaxed_bare_face": "each element's outermost atom lies at a depth of 0.0 Å for Nb and 1.0 Å for Sn", "note": "The lattice lengths are the unstrained crystal's, and the bare levels the strained film's.", "bare_work_function_eV": 3.69}, "fit": "2 cells of Nb₃Sn(100) on 5 of YN(100), with [01-1] along [01-3], in 59.7 Å² and 140 atoms; the film is strained by +3.3% and +3.3% in the plane and −2.3% along its normal", "values": {"electron_barrier_eV": -0.21, "hole_barrier_eV": 1.28, "work_of_separation_J_per_m2": 1.91, "shortest_distance_across_A": 2.03, "interface_dipole_eV": 0.98}, "standard_errors": {"electron_barrier_eV": 0.21, "hole_barrier_eV": 0.21, "interface_dipole_eV": 0.21}, "definitions": {"electron_barrier_eV": "The substrate's conduction edge less the Fermi level.", "hole_barrier_eV": "The Fermi level less the substrate's valence edge.", "work_of_separation_J_per_m2": "The energy to part the interface into two relaxed slabs, with the film still strained.", "shortest_distance_across_A": "The shortest distance between an atom of the substrate and one of the film.", "interface_dipole_eV": "How far joining raises the film's levels against the substrate's, from where a common vacuum level puts them.", "standard_errors": "Rough allowances for tied endings, a field in a slab, charge in r²SCAN's bands or a semimetal's gap on the k-mesh. They aren't statistical, and leave out the method's own error."}, "search": ["the learned potential PET-MAD, with D3's dispersion, relaxed 32 placings of 2 pairs of endings, and has a work of separation of 2.27 J/m² for this one", "YN ends, before relaxing and in one cell of its face, in YN, YN at 2.4 Å", "Nb₃Sn ends, before relaxing and in one cell of its face, in Nb, Nb₂Sn at 1.3 Å, Nb at 2.6 Å"], "other_endings": ["in the same DFT with Nb₃Sn ending in Nb₂Sn, Nb at 1.3 Å, Nb₂Sn at 2.6 Å, which ranks 0.30 J/m² behind: electron barrier −0.28 eV, hole barrier 1.34 eV, dipole +1.67 eV and work of separation 1.57 J/m², with a bare work function of 4.32 eV for Nb₃Sn and Nb–N nearest across (its joined cell's furthest atom, of Nb, moved 0.87 Å; less sure, for charge in r²SCAN's own bands and a negative barrier)"], "bonding": "shortest distance across 2.03 Å (Nb–N, the film's atom first); contacts within 1.17 times their covalent radii and 0.7 Å of both atoms' shortest: Nb–N 6.7 per nm² at 2.03–2.73 Å, Sn–Y 5.0 per nm² at 3.13–3.68 Å, Nb–Y 6.7 per nm² at 3.35–3.45 Å", "structure": {"cell_A": [[3.455, 6.911, 0.0], [-6.911, 3.455, 0.0], [0.0, 0.0, 50.4]], "symbols": "Y N Y N Y N Y N Y N Y N Y N Y N Y N Y N Y N Y N Y N Y N Y N Y N Y N Y N Y N Y N Y N Y N Y N Y N Y N Y N Y N Y N Y N Y N Y N Y N Y N Y N Y N Y N Y N Y N Y N Y N Y N Y N Y N Y N Y N Y N Y N Y N Y N Y N Nb Nb Sn Nb Nb Nb Sn Nb Nb Nb Sn Nb Nb Nb Sn Nb Nb Nb Sn Nb Nb Nb Sn Nb Nb Nb Sn Nb Nb Nb Sn Nb Nb Nb Sn Nb Nb Nb Sn Nb", "substrate_atoms": 100, "positions_from_the_learned_potential_A": [[-1.73, 5.18, 7.47], [-0.0, 6.91, 7.51], [-3.45, 3.46, 9.85], [-1.73, 5.18, 9.83], [-1.73, 5.18, 12.31], [-0.0, 3.46, 12.31], [-0.0, 6.91, 14.75], [-1.73, 5.18, 14.75], [-1.73, 5.18, 17.19], [-3.46, 6.91, 17.19], [-3.46, 3.46, 19.64], [-1.73, 5.18, 19.64], [-1.73, 5.18, 22.08], [-0.0, 3.46, 22.08], [-3.46, 3.46, 24.52], [-1.73, 5.18, 24.52], [-1.74, 5.18, 26.92], [-3.42, 6.9, 26.99], [-3.45, 3.45, 29.47], [-1.7, 5.24, 29.69], [-1.73, 8.64, 7.47], [-3.46, 3.45, 7.51], [-3.45, 6.91, 9.85], [-1.73, 8.64, 9.83], [-1.73, 8.64, 12.31], [-0.0, 6.91, 12.31], [-3.46, 3.46, 14.75], [-1.73, 8.64, 14.75], [-1.73, 8.64, 17.19], [-3.46, 10.37, 17.19], [-3.46, 6.91, 19.64], [-1.73, 8.64, 19.64], [-1.73, 8.64, 22.08], [-0.0, 6.91, 22.08], [-3.46, 6.91, 24.52], [-1.73, 8.64, 24.52], [-1.71, 8.64, 26.93], [-6.88, 3.46, 26.99], [-3.47, 6.96, 29.33], [-1.76, 8.58, 29.68], [-5.18, 5.18, 7.47], [-3.46, 6.91, 7.51], [-6.91, 3.46, 9.85], [-5.19, 5.18, 9.83], [-5.18, 5.18, 12.31], [-3.46, 3.46, 12.31], [-3.46, 6.91, 14.75], [-5.18, 5.18, 14.75], [-5.18, 5.18, 17.19], [-0.0, 3.46, 17.19], [0.0, 0.0, 19.64], [-5.18, 5.18, 19.64], [-5.18, 5.18, 22.08], [-3.46, 3.46, 22.08], [0.0, 0.0, 24.52], [-5.18, 5.18, 24.52], [-5.19, 5.17, 26.96], [-0.04, 3.46, 26.99], [-3.43, 10.26, 29.39], [-5.19, 5.18, 29.38], [1.73, 5.18, 7.47], [3.45, 6.91, 7.51], [0.0, 3.46, 9.85], [1.72, 5.18, 9.83], [1.73, 5.18, 12.31], [-3.46, 6.91, 12.31], [-3.46, 10.37, 14.75], [1.73, 5.18, 14.75], [1.73, 5.18, 17.19], [-0.0, 6.91, 17.19], [-0.0, 3.46, 19.64], [1.73, 5.18, 19.64], [1.73, 5.18, 22.08], [-3.46, 6.91, 22.08], [-0.0, 3.46, 24.52], [1.73, 5.18, 24.52], [1.73, 5.18, 26.92], [-0.04, 6.92, 26.99], [-0.01, 3.56, 29.39], [1.73, 5.18, 29.17], [-1.73, 1.73, 7.47], [-0.0, 3.45, 7.51], [0.0, 6.91, 9.85], [-1.73, 1.73, 9.83], [-1.73, 1.73, 12.31], [3.46, 6.91, 12.31], [-0.0, 3.46, 14.75], [-1.73, 1.73, 14.75], [-1.73, 1.73, 17.19], [-3.46, 3.46, 17.19], [-0.0, 6.91, 19.64], [-1.73, 1.73, 19.64], [-1.73, 1.73, 22.08], [3.46, 6.91, 22.08], [-0.0, 6.91, 24.52], [-1.73, 1.73, 24.52], [-1.71, 1.74, 26.96], [-3.46, 3.46, 27.07], [0.02, 6.87, 29.34], [-1.72, 1.73, 29.38], [-6.53, 3.93, 42.59], [-2.17, 8.14, 42.58], [-3.48, 3.44, 42.93], [-4.33, 6.04, 41.62], [-4.78, 3.01, 40.26], [-2.14, 3.89, 40.28], [-0.0, 1.72, 40.1], [-4.32, 6.04, 38.94], [-6.47, 3.85, 37.63], [-2.17, 8.23, 37.63], [-3.46, 3.45, 37.63], [-4.27, 6.04, 36.3], [-4.79, 2.97, 35.11], [-2.12, 3.92, 35.11], [-0.0, 1.72, 35.17], [-4.32, 6.1, 33.77], [-6.48, 3.7, 32.79], [-1.87, 8.23, 31.85], [-3.45, 3.45, 32.62], [-5.16, 5.5, 31.41], [-1.35, 5.66, 42.59], [-0.45, 2.95, 42.58], [1.7, 5.17, 42.93], [0.85, 7.77, 41.62], [0.4, 4.74, 40.26], [-3.86, 9.07, 40.28], [-1.73, 6.9, 40.1], [0.86, 7.77, 38.94], [-1.29, 5.58, 37.63], [-0.44, 3.05, 37.63], [1.73, 5.18, 37.63], [0.81, 7.76, 36.3], [0.43, 4.79, 34.99], [-3.89, 9.01, 34.99], [-1.73, 6.9, 34.84], [0.86, 7.71, 33.76], [-1.59, 5.58, 31.85], [-0.42, 3.21, 32.79], [1.73, 5.18, 32.16], [-1.74, 1.42, 31.41]], "relaxed_positions_A": [[-1.73, 5.18, 7.47], [-0.0, 6.91, 7.51], [-3.45, 3.46, 9.85], [-1.73, 5.18, 9.83], [-1.73, 5.18, 12.31], [0.0, 3.46, 12.31], [0.0, 6.91, 14.75], [-1.73, 5.18, 14.75], [-1.73, 5.18, 17.19], [-3.46, 6.91, 17.19], [-3.46, 3.46, 19.64], [-1.73, 5.18, 19.64], [-1.73, 5.18, 22.08], [0.0, 3.46, 22.08], [-3.46, 3.46, 24.52], [-1.73, 5.18, 24.52], [-1.75, 5.18, 26.96], [-3.44, 6.9, 26.97], [-3.46, 3.45, 29.44], [-1.71, 5.22, 29.42], [-1.73, 8.64, 7.47], [-3.46, 3.45, 7.51], [-3.45, 6.91, 9.85], [-1.73, 8.64, 9.83], [-1.73, 8.64, 12.31], [0.0, 6.91, 12.31], [-3.46, 3.46, 14.75], [-1.73, 8.64, 14.75], [-1.73, 8.64, 17.19], [-3.46, 10.37, 17.19], [-3.46, 6.91, 19.64], [-1.73, 8.64, 19.64], [-1.73, 8.64, 22.08], [0.0, 6.91, 22.08], [-3.46, 6.91, 24.52], [-1.73, 8.64, 24.52], [-1.71, 8.64, 26.96], [-6.89, 3.46, 26.97], [-3.43, 6.96, 29.36], [-1.75, 8.6, 29.42], [-5.18, 5.18, 7.47], [-3.46, 6.91, 7.51], [-6.91, 3.46, 9.85], [-5.19, 5.18, 9.83], [-5.18, 5.18, 12.31], [-3.46, 3.46, 12.31], [-3.46, 6.91, 14.75], [-5.18, 5.18, 14.75], [-5.18, 5.18, 17.19], [0.0, 3.46, 17.19], [0.0, 0.0, 19.64], [-5.18, 5.18, 19.64], [-5.18, 5.18, 22.08], [-3.46, 3.46, 22.08], [0.0, 0.0, 24.52], [-5.18, 5.18, 24.52], [-5.19, 5.18, 26.96], [-0.02, 3.45, 26.98], [-3.44, 10.24, 29.38], [-5.2, 5.2, 29.39], [1.73, 5.18, 7.47], [3.45, 6.91, 7.51], [0.0, 3.46, 9.85], [1.72, 5.18, 9.83], [1.73, 5.18, 12.31], [-3.46, 6.91, 12.31], [-3.46, 10.37, 14.75], [1.73, 5.18, 14.75], [1.73, 5.18, 17.19], [0.0, 6.91, 17.19], [0.0, 3.46, 19.64], [1.73, 5.18, 19.64], [1.73, 5.18, 22.08], [-3.46, 6.91, 22.08], [0.0, 3.46, 24.52], [1.73, 5.18, 24.52], [1.73, 5.18, 26.93], [-0.01, 6.93, 26.97], [-0.02, 3.58, 29.38], [1.73, 5.18, 29.19], [-1.73, 1.73, 7.47], [-0.0, 3.45, 7.51], [0.0, 6.91, 9.85], [-1.73, 1.73, 9.83], [-1.73, 1.73, 12.31], [3.46, 6.91, 12.31], [0.0, 3.46, 14.75], [-1.73, 1.73, 14.75], [-1.73, 1.73, 17.19], [-3.46, 3.46, 17.19], [0.0, 6.91, 19.64], [-1.73, 1.73, 19.64], [-1.73, 1.73, 22.08], [3.46, 6.91, 22.08], [0.0, 6.91, 24.52], [-1.73, 1.73, 24.52], [-1.72, 1.73, 26.96], [-3.46, 3.46, 27.02], [-0.03, 6.86, 29.36], [-1.71, 1.71, 29.39], [-6.53, 3.93, 42.61], [-2.17, 8.13, 42.61], [-3.47, 3.44, 42.95], [-4.32, 6.04, 41.65], [-4.78, 3.01, 40.28], [-2.13, 3.89, 40.3], [0.0, 1.72, 40.13], [-4.32, 6.04, 38.96], [-6.47, 3.85, 37.65], [-2.17, 8.23, 37.65], [-3.45, 3.44, 37.65], [-4.28, 6.05, 36.31], [-4.79, 3.02, 35.09], [-2.12, 3.87, 35.09], [0.0, 1.72, 35.19], [-4.29, 6.1, 33.77], [-6.52, 3.71, 32.78], [-1.96, 8.18, 32.11], [-3.46, 3.45, 32.57], [-5.14, 5.48, 31.4], [-1.35, 5.66, 42.61], [-0.44, 2.95, 42.61], [1.71, 5.17, 42.95], [0.86, 7.76, 41.65], [0.4, 4.73, 40.28], [-3.86, 9.07, 40.3], [-1.73, 6.9, 40.13], [0.87, 7.76, 38.96], [-1.28, 5.58, 37.65], [-0.44, 3.04, 37.65], [1.73, 5.17, 37.65], [0.83, 7.75, 36.31], [0.44, 4.8, 35.04], [-3.89, 9.0, 35.04], [-1.73, 6.9, 34.94], [0.84, 7.72, 33.77], [-1.5, 5.63, 32.1], [-0.4, 3.19, 32.79], [1.73, 5.18, 32.18], [-1.77, 1.43, 31.4]], "largest_force_eV_per_A": 0.073}, "notes_on_the_results": {"warnings": ["The Fermi level has reached r²SCAN's own conduction band, whose carriers hold it back, so the barriers are less sure. The edges are read just behind the relaxed atoms.", "A negative barrier's size isn't reliable, since the edges were corrected after the charge had settled, and the k-mesh misses the band's extremum. It means that there is little or no barrier, and that the other is about the gap."]}, "run_times": ["structure search with the learned potential PET-MAD and D3 (140 atoms): 190 s on 16 vCPUs (Intel Xeon).", "r²SCAN+rVV10 potentials and edges of a bulk crystal in our DFT code (2 atoms): 4 s on 16 vCPUs (AMD EPYC).", "HSE06 band edges of a bulk crystal in our DFT code (2 atoms): 5 s on 16 vCPUs (AMD EPYC).", "r²SCAN+rVV10 relaxation of a slab in our DFT code, 5 runs (40 to 140 atoms): 43 to 799 s each on 16 vCPUs (AMD EPYC, Intel Xeon).", "r²SCAN+rVV10 single point of a slab in our DFT code, 5 runs (40 to 140 atoms): 39 to 303 s each on 16 vCPUs (AMD EPYC, Intel Xeon)."]}